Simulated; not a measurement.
{"formula": "SrReH9", "space_group": "P6_3/mmc", "property": "Bader charges", "method": {"name": "r²SCAN, with Bader's analysis of the density", "program": "our DFT code", "known_error": "In our tests on over 100 crystals, our DFT code's and VASP's mean charges of an element differed by 0.01 e in the median, and by about 0.3 e at most, in perchlorates, where our DFT code's match a calculation with all the electrons."}, "notes": ["A Bader charge is not an oxidation state: in a salt it's usually smaller, and in an alloy it also counts how the atoms share the space.", "Our own script averages the atoms' charges, and gives any maximum of the density on a bond between two like atoms of a non-metal or metalloid to those atoms.", "The values leave out spin–orbit coupling.", "The remaining notes are on the crystal's structure and ground state.", "The gap in r²SCAN is typically 20 to 30% too narrow, by our tests.", "With spin–orbit coupling a gap in r²SCAN is usually too narrow, so it needn't be nearer the real one than the gap without."], "structure": {"cell": {"a": 5.006, "c": 9.219}, "sites": [["Sr", "2a", 0, 0, 0], ["Re", "2c", "1/3", "2/3", 0.25], ["H", "6h", 0.1426, 0.2852, 0.25], ["H", "12k", 0.4724, 0.9448, 0.1203]], "relaxed_in": "r²SCAN", "starting_structure": "a guess, made by putting other elements into another crystal's structure, and relaxing or resizing it with learned potentials"}, "values": {"mean_charges_e": {"Sr": 1.64, "Re": 1.26, "H": -0.32}, "mean_basin_volumes_Å3": {"Sr": 18.5, "Re": 13.3, "H": 7.6}}, "ground_state": {"method": "r²SCAN", "program": "our DFT code", "energy_above_hull_meV_per_atom": 0, "magnetic_order": "none"}, "run_times": {"this_property": ["Our DFT code, r²SCAN single point with Bader charges (22 atoms, 256 k-points): 11 s on 4 vCPUs (AMD EPYC)."]}}